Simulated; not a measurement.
{"formula": "LaCu3In2", "space_group": "Cmmm", "property": "plasma frequency and Fermi velocity", "method": {"name": "r²SCAN", "program": "The DFT code and BoltzTraP2 26.3.1", "known_error": "In our tests on 28 metals, its plasma frequencies missed the measured ones by 13% in the median and were mostly too high, most of all in the magnets Fe and FeSn, at 1.7 and 2.6 times the measured."}, "notes": ["BoltzTraP2 interpolated the bands from 754 irreducible k-points. The sums over the Fermi surface are at 300 K, without spin–orbit coupling. The plasma frequency is Drude's, unscreened. All electrons are taken to have one mean free path λ, which isn't calculated. Correlations that make electrons heavier are left out."], "structure": {"cell": {"a": 5.826, "b": 9.167, "c": 4.327}, "sites": [["La", "2a", 0, 0, 0], ["Cu", "2c", 0.5, 0, 0.5], ["Cu", "4i", 0, 0.3587, 0], ["In", "4f", 0.25, 0.25, 0.5]], "relaxed_in": "r²SCAN", "starting_structure": "a guess, made by putting other elements into another crystal's structure, and relaxing or resizing it with learned potentials"}, "values": {"plasma_frequency_eV": 4.87, "rms_fermi_velocity_1e5_m_per_s": 6.44, "resistivity_times_mean_free_path_1e-16_ohm_m2": 14.0, "lowest_plasma_frequency_eV": 4.41, "highest_plasma_frequency_eV": 5.4, "resistivity_times_mean_free_path_along_best_axis_1e-16_ohm_m2": 11.4, "resistivity_times_mean_free_path_along_worst_axis_1e-16_ohm_m2": 16.8}, "ground_state": {"method": "r²SCAN", "program": "dft", "energy_above_hull_meV_per_atom": 28, "magnetic_order": "none"}, "notes_on_the_results": {"notes": ["The plasma frequency is 5.40 eV along a, 4.75 along c and 4.41 along b, with a root mean square of 4.87. On their own k-mesh, these sums have 0.42 states per eV and atom at the Fermi level.", "The resistivity times λ is 11.4 × 10⁻¹⁶ Ω m² along a, 14.8 along c and 16.8 along b, with a harmonic mean of 14.0."]}, "run_times": {"this_property": ["r²SCAN single point with band energies (6 atoms, 441 k-points, bands at 120 k-points): 16 s on 4 vCPUs (AMD EPYC).", "r²SCAN single point with band energies, 4 runs (6 atoms, 441 k-points): from 8 s (bands at 301 k-points) to 13 s (bands at 320 k-points) on 16 vCPUs (AMD EPYC), summing to 42 s.", "BoltzTraP2, band interpolation and Boltzmann transport, 3 runs (6 atoms, 5 bands): from 7 s (120 irreducible k-points) to 10 s (754 irreducible k-points) on 4 vCPUs (AMD EPYC), summing to 27 s.", "Together these used 14 vCPU-minutes."]}}